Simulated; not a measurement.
{"formula": "Bi3Sb2", "space_group": "Cm", "property": "Bader charges", "method": {"name": "r²SCAN+rVV10, with Bader's analysis of the density", "program": "our DFT code", "known_error": "In our tests on over 100 crystals, our DFT code's and VASP's mean charges of an element differed by 0.01 e in the median, and by about 0.3 e at most, in perchlorates, where our DFT code's match a calculation with all the electrons."}, "notes": ["Sites are numbered by element in the order of the structure's list, and are given only where an element's atoms differ by 0.05 e or more.", "A Bader charge is not an oxidation state: in a salt it's usually smaller, and in an alloy it also counts how the atoms share the space.", "Our own script averages the atoms' charges, and gives any maximum of the density on a bond between two like atoms of a non-metal or metalloid to those atoms.", "Electrons between the atoms, as in an electride, count as an atom's unless the density has a maximum there.", "The values leave out spin–orbit coupling."], "caution": "The crystal's structure or ground state is in some doubt; see the notes after the results.", "values": {"mean_charges_e": {"Bi": 0.15, "Sb": -0.23}, "charges_of_unlike_sites_e": {"Bi1": 0.23, "Bi2": -0.09, "Bi3": 0.24, "Bi4": 0.14, "Bi5": 0.24, "Bi6": 0.15}, "mean_basin_volumes_Å3": {"Bi": 33.2, "Sb": 34.4}}, "structure": {"cell": {"a": 8.265, "b": 4.449, "c": 18.411, "beta": 95.87}, "sites": [["Bi", "2a", 0, 0, 0], ["Bi", "2a", 0.0591, 0, 0.2953], ["Bi", "2a", 0.2017, 0, 0.6035], ["Bi", "2a", 0.4008, 0, 0.1979], ["Bi", "2a", 0.6004, 0, 0.8018], ["Bi", "2a", 0.8042, 0, 0.4056], ["Sb", "2a", 0.2524, 0, 0.8945], ["Sb", "2a", 0.4552, 0, 0.4982], ["Sb", "2a", 0.6528, 0, 0.0927], ["Sb", "2a", 0.8531, 0, 0.6963]], "relaxed_in": "r²SCAN+rVV10", "starting_structure": "a guess, made by putting other elements into another crystal's structure, and relaxing or resizing it with learned potentials"}, "ground_state": {"method": "r²SCAN+rVV10", "program": "our DFT code", "energy_above_hull_meV_per_atom": 6, "magnetic_order": "none"}, "notes_on_the_results": {"notes": ["The remaining notes are on the crystal's structure and ground state.", "The ground state's bands, in r²SCAN+rVV10, touch or overlap only slightly, and that functional can close a real gap."]}, "run_times": {"this_property": ["Our DFT code, r²SCAN+rVV10 single point with Bader charges (10 atoms, 288 k-points): 31 s on 16 vCPUs (AMD EPYC)."]}}